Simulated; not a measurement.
{"material": "Pbam PbZrO₃(001) on Fd-3m MgAl₂O₄(100)", "family": "junctions of semiconductors and insulators", "design": {"substrate": "MgAl2O4", "film": "PbZrO3", "fit": 1}, "method": "One abrupt interface between two stoichiometric slabs in vacuum, at 0 K, with the film strained to the substrate. Indices are on the axes of each space group's standard setting. Each crystal was relaxed beforehand in r²SCAN+rVV10 in VASP. The learned potential PET-MAD ranked its faces and endings, and with D3 chose the arrangement, and but for magnetic metals and some other magnets set the film's thinning and inner displacements and each slab's far face, which DFT holds as they are. r²SCAN+rVV10 in our DFT code (PAW, 480 eV, dipole correction) relaxed up to 6 Å on each side of the interface, and the same atoms of each slab alone, for up to three pairs of endings. The values are those of the pair with the highest work of separation less the cost of its two cuts, which is the potential's less what the bare slabs gain in DFT. That pair's bare substrate is then looked up in a table, made once beforehand, of the slabs that this library's calculations relaxed for the same cut of that face. The lowest in the same cell and on the same k-mesh is taken, unless one on another mesh, or in a smaller cell that tiles this one, is clearly lower. Any with more paired anions is passed over. The table's slab is run as it stands, in this cell and on this k-mesh, and here it's 0.81 J/m² lower than the search's own. So the work of separation, the substrate's bare levels and the dipole are that slab's. The bare film is the search's own, and may not be its lowest. The field that carries the joined cell's band edges to the interface is still fitted with the search's own slab. Band edges are those of the unstrained bulk crystals in HSE06, plus any spin–orbit shift, lined up by the atoms' potentials in each slab's middle, and followed to the interface along any field there. The spin–orbit shifts of PbZrO₃ are HSE06's own, on that build. They're how far the whole zone's edges move, against the mean potential, when the coupling is turned on.", "check_against_measurements": {"summary": "The valence offsets were compared with published measurements on 103 pairs, whatever face was measured, and the conduction offsets on 40, many of them derived from measured gaps. They were 0.91 and 0.93 eV off (root mean square). Half of the valence offsets were within 0.38 eV, but 19 missed by over 1 eV, and the worst by 3.9 eV. Sorted afterwards, those with a face that is said to be made neutral by a partly filled plane, or with a warning of a field, did no better than predicting no change, and those with a gap of over 6 eV were about 1.2 eV off. The work and the dipole are unchecked. About a fifth of the library was added after this comparison: most of its magnets, ordered alloys and semimetals, every crystal of over 24 atoms, and those with Pr, Nd or a noble gas.", "properties": {"valence offset": {"bar": "missed, with a mean error in a change of 0.92 eV, against a bar of 0.35 and 1.76 for predicting no change", "least_change_taken_as_resolved": "0.95 eV"}, "conduction offset": {"bar": "missed, with a mean error in a change of 0.70 eV, against a bar of 0.35 and 1.42 for predicting no change", "least_change_taken_as_resolved": "0.95 eV"}}}, "known_limit": "Our DFT code often warns that a k-mesh, which is shifted off Γ, lacks the crystal's symmetry. For 107 bulk crystals with that warning, the HSE06 gaps were within 0.1 eV of VASP's. Its effect on the slabs is untested.", "warnings": ["Only those faces of PbZrO₃ that have small cells were tried, so it may have one of lower energy.", "Nothing tests how far the two crystals would react in time, or whether this interface could be grown. Other faces, endings or oxygen contents can give very different values."], "caution": "Some of these results are doubtful; see the notes after them.", "substrate": {"formula": "MgAl2O4", "space_group": "Fd-3m", "lattice_lengths_A": [8.062, 8.062, 8.062], "face": "(100)", "cells_in_the_ending": 1, "outer_planes_before_relaxing": "AlO₂, Mg at 1.1 Å, Al₂O₄ at 2.1 Å (the cut goes through a plane of Al₂O₄, and leaves it partly filled, with AlO₂)", "on_the_relaxed_bare_face": "each element's outermost atom lies at a depth of 0.0 Å for O, 1.0 Å for Al and 1.2 Å for Mg", "hse06_gap_eV": 7.27, "r2scan_rvv10_gap_without_spin_orbit_coupling_eV": 6.22, "spin_orbit_coupling_included": false, "bare_ionisation_energy_eV": 8.99, "bare_electron_affinity_eV": 1.72}, "film": {"formula": "PbZrO3", "space_group": "Pbam", "lattice_lengths_A": [5.88, 11.804, 8.193], "face": "(001)", "cells_in_the_ending": 1, "outer_planes_before_relaxing": "O₄, Zr₄O₄ at 0.5 Å, Pb₄O₄ at 2.4 Å", "on_the_relaxed_bare_face": "each element's outermost atom lies at a depth of 0.0 Å for O, 0.7 Å for Zr and 2.6 Å for Pb", "note": "The lattice lengths are the unstrained crystal's, and the bare levels the strained film's.", "hse06_gap_eV": 3.46, "r2scan_rvv10_gap_without_spin_orbit_coupling_eV": 3.12, "spin_orbit_coupling_included": true, "bare_ionisation_energy_eV": 6.13, "bare_electron_affinity_eV": 2.67}, "fit": "1 cell of PbZrO₃(001) on 2 of MgAl₂O₄(100), with [100] along [011], in 65.0 Å² and 246 atoms; the film is strained by −3.1% and −3.4% in the plane and +2.7% along its normal", "values": {"valence_offset_eV": null, "conduction_offset_eV": null, "work_of_separation_J_per_m2": null, "shortest_distance_across_A": 1.89, "interface_dipole_eV": null, "alignment": null}, "standard_errors": {"work_of_separation_J_per_m2": null, "interface_dipole_eV": null}, "definitions": {"valence_offset_eV": "The film's valence edge less the substrate's.", "conduction_offset_eV": "The film's conduction edge less the substrate's.", "work_of_separation_J_per_m2": "The energy to part the interface into two relaxed slabs, with the film still strained.", "shortest_distance_across_A": "The shortest distance between an atom of the substrate and one of the film.", "interface_dipole_eV": "How far joining raises the film's levels against the substrate's, from where a common vacuum level puts them.", "standard_errors": "Rough allowances for tied endings or joined cells, a field in a slab, charge in r²SCAN's bands or a semimetal's gap on the k-mesh. They aren't statistical, and leave out the method's own error."}, "search": ["MgAl₂O₄ ends, before relaxing and in one cell of its face, in AlO₂, Mg at 1.1 Å, Al₂O₄ at 2.1 Å (the cut goes through a plane of Al₂O₄, and leaves it partly filled, with AlO₂)", "PbZrO₃ ends, before relaxing and in one cell of its face, in O₄, Zr₄O₄ at 0.5 Å, Pb₄O₄ at 2.4 Å"], "other_endings": null, "bonding": "shortest distance across 1.89 Å (O–Al, the film's atom first); contacts within 1.17 times their covalent radii and 0.7 Å of both atoms' shortest: O–Al 6.2 per nm² at 1.89–1.98 Å, Zr–O 6.2 per nm² at 2.01–2.07 Å, O–Mg 3.1 per nm² at 2.09 Å", "structure": {"cell_A": [[5.7, 0.0, 0.0], [0.0, 11.401, 0.0], [0.0, 0.0, 57.6]], "symbols": "O Al O Mg O O Al Al O O Mg O O Al Al O O Mg O O Al Al O O Mg O O Al Al O O Mg O O Al Al O O Mg O O Al Al O O Mg O O Al Al O O Mg O O Al Al O O Mg O Al O O Al O Mg O O Al Al O O Mg O O Al Al O O Mg O O Al Al O O Mg O O Al Al O O Mg O O Al Al O O Mg O O Al Al O O Mg O O Al Al O O Mg O O Al Al O O Mg O Al O Pb Pb Pb Pb O O O O O O O O Zr Zr Zr Zr O O O O Pb Pb Pb Pb O O O O O O O O Zr Zr Zr Zr O O O O Pb Pb Pb Pb O O O O O O O O Zr Zr Zr Zr O O O O Pb Pb Pb Pb O O O O O O O O Zr Zr Zr Zr O O O O Pb Pb Pb Pb O O O O O O O O Zr Zr Zr Zr O O O O Pb Pb Pb Pb O O O O O O O O Zr Zr Zr Zr O O O O", "substrate_atoms": 126, "positions_from_the_learned_potential_A": [[1.28, 3.2, 6.89], [5.66, 3.94, 7.52], [4.09, 4.57, 7.44], [2.75, 3.1, 8.06], [5.61, 1.12, 9.13], [0.09, 4.37, 9.26], [4.18, 11.31, 9.17], [1.35, 0.05, 9.5], [2.71, 4.44, 9.51], [2.79, 1.27, 9.24], [0.01, 2.7, 10.3], [1.56, 0.08, 11.3], [4.09, 0.01, 11.18], [2.87, 1.45, 11.32], [2.83, 4.28, 11.35], [4.12, 2.85, 11.43], [1.57, 2.84, 11.45], [5.64, 11.4, 12.35], [2.85, 4.12, 13.24], [2.85, 1.58, 13.24], [1.43, 2.85, 13.35], [4.28, 2.85, 13.35], [0.0, 1.58, 13.46], [5.7, 4.12, 13.46], [2.85, -0.0, 14.36], [4.43, 2.85, 15.25], [1.27, 2.85, 15.25], [-0.0, 4.28, 15.36], [-0.0, 1.43, 15.36], [1.27, -0.0, 15.47], [4.43, -0.0, 15.47], [2.85, 2.85, 16.37], [5.7, 1.27, 17.27], [5.7, 4.43, 17.27], [4.28, -0.0, 17.38], [1.43, -0.0, 17.38], [2.85, 4.43, 17.49], [2.85, 1.27, 17.49], [5.7, 2.85, 18.39], [1.58, -0.0, 19.29], [4.12, -0.0, 19.29], [2.85, 1.43, 19.39], [2.85, 4.28, 19.39], [4.12, 2.85, 19.5], [1.58, 2.85, 19.5], [5.7, 11.35, 20.4], [2.85, 4.12, 21.31], [2.85, 1.58, 21.3], [1.44, 2.86, 21.41], [4.28, 2.85, 21.4], [0.03, 1.58, 21.44], [0.0, 4.09, 21.53], [2.87, 0.0, 22.45], [4.44, 2.78, 23.35], [1.26, 2.77, 23.34], [5.63, 4.27, 23.49], [0.02, 1.33, 23.24], [1.3, 11.32, 23.62], [4.51, 0.03, 23.41], [2.87, 2.7, 24.47], [0.0, 4.39, 25.34], [1.57, 11.0, 25.56], [2.33, 1.21, 25.54], [1.28, 8.9, 6.89], [5.66, 9.64, 7.52], [4.09, 10.27, 7.44], [2.75, 8.8, 8.06], [5.61, 6.82, 9.13], [0.09, 10.07, 9.26], [4.18, 5.61, 9.17], [1.35, 5.75, 9.5], [2.71, 10.14, 9.51], [2.79, 6.97, 9.24], [0.01, 8.4, 10.3], [1.56, 5.78, 11.3], [4.09, 5.71, 11.18], [2.87, 7.15, 11.32], [2.83, 9.98, 11.35], [4.12, 8.55, 11.43], [1.57, 8.54, 11.45], [5.64, 5.7, 12.35], [2.85, 9.82, 13.24], [2.85, 7.28, 13.24], [1.43, 8.55, 13.35], [4.28, 8.55, 13.35], [0.0, 7.28, 13.46], [5.7, 9.82, 13.46], [2.85, 5.7, 14.36], [4.43, 8.55, 15.25], [1.27, 8.55, 15.25], [-0.0, 9.98, 15.36], [-0.0, 7.13, 15.36], [1.27, 5.7, 15.47], [4.43, 5.7, 15.47], [2.85, 8.55, 16.37], [5.7, 6.97, 17.27], [5.7, 10.13, 17.27], [4.28, 5.7, 17.38], [1.43, 5.7, 17.38], [2.85, 10.13, 17.49], [2.85, 6.97, 17.49], [5.7, 8.55, 18.39], [1.58, 5.7, 19.29], [4.12, 5.7, 19.29], [2.85, 7.13, 19.39], [2.85, 9.98, 19.39], [4.12, 8.55, 19.5], [1.58, 8.55, 19.5], [5.7, 5.65, 20.4], [2.85, 9.82, 21.31], [2.85, 7.28, 21.3], [1.44, 8.56, 21.41], [4.28, 8.55, 21.4], [0.03, 7.28, 21.44], [0.01, 9.79, 21.54], [2.86, 5.7, 22.45], [4.44, 8.49, 23.35], [1.26, 8.47, 23.34], [5.63, 9.97, 23.49], [0.02, 7.04, 23.24], [1.29, 5.62, 23.62], [4.51, 5.73, 23.4], [2.87, 8.39, 24.48], [0.01, 10.1, 25.34], [1.56, 5.29, 25.55], [2.33, 6.9, 25.54], [4.5, 1.63, 50.36], [2.55, 4.76, 50.71], [1.65, 10.59, 50.36], [5.4, 7.46, 50.71], [4.64, 5.42, 50.18], [2.15, 1.38, 50.34], [1.79, 6.79, 50.18], [5.01, 10.84, 50.35], [3.0, 3.64, 48.75], [0.15, 8.58, 48.75], [3.03, 9.24, 48.49], [0.18, 2.98, 48.49], [1.95, 7.51, 48.21], [4.75, 10.33, 48.34], [1.9, 1.89, 48.33], [4.8, 4.71, 48.21], [3.37, 6.19, 47.67], [3.81, 0.81, 48.22], [0.96, 0.01, 48.22], [0.52, 6.02, 47.67], [4.7, 1.79, 46.18], [2.09, 4.7, 46.16], [1.85, 10.43, 46.18], [4.94, 7.52, 46.16], [4.53, 4.21, 46.15], [2.21, 2.07, 46.24], [1.67, 8.0, 46.15], [5.06, 10.15, 46.24], [3.62, 0.59, 44.35], [3.16, 5.94, 44.36], [0.32, 6.28, 44.36], [0.77, 0.23, 44.36], [4.81, 10.39, 44.07], [1.97, 7.53, 44.07], [4.82, 4.69, 44.07], [1.95, 1.83, 44.07], [3.38, 8.96, 43.91], [0.52, 3.24, 43.9], [3.38, 3.27, 43.62], [0.53, 8.95, 43.62], [4.63, 1.88, 41.97], [2.14, 4.65, 41.97], [1.78, 10.34, 41.97], [4.99, 7.57, 41.97], [4.72, 5.05, 41.97], [2.05, 1.46, 41.97], [1.87, 7.17, 41.97], [4.91, 10.75, 41.97], [3.38, 3.26, 40.33], [0.54, 8.96, 40.33], [3.39, 8.96, 40.04], [0.53, 3.25, 40.04], [1.97, 7.53, 39.87], [4.81, 10.39, 39.88], [1.96, 1.83, 39.88], [4.82, 4.69, 39.87], [3.16, 5.93, 39.59], [3.62, 0.59, 39.59], [0.77, 0.23, 39.59], [0.31, 6.29, 39.6], [4.67, 1.82, 37.76], [2.1, 4.7, 37.76], [1.82, 10.4, 37.76], [4.96, 7.52, 37.76], [4.53, 4.32, 37.76], [2.24, 2.19, 37.76], [1.68, 7.89, 37.77], [5.09, 10.03, 37.76], [3.62, 0.59, 35.94], [3.16, 5.94, 35.94], [0.32, 6.28, 35.94], [0.77, 0.23, 35.94], [4.81, 10.39, 35.65], [1.97, 7.53, 35.65], [4.82, 4.69, 35.65], [1.95, 1.83, 35.65], [3.38, 8.96, 35.5], [0.52, 3.24, 35.49], [3.38, 3.27, 35.2], [0.53, 8.95, 35.2], [4.63, 1.88, 33.56], [2.14, 4.65, 33.55], [1.78, 10.34, 33.56], [4.99, 7.57, 33.55], [4.72, 5.05, 33.56], [2.05, 1.46, 33.56], [1.87, 7.17, 33.56], [4.91, 10.75, 33.56], [3.38, 3.26, 31.91], [0.54, 8.96, 31.91], [3.42, 8.92, 31.78], [0.5, 3.24, 31.72], [1.97, 7.56, 31.49], [4.81, 10.39, 31.45], [1.93, 1.85, 31.5], [4.84, 4.7, 31.45], [3.21, 5.96, 31.22], [3.4, 0.41, 31.2], [0.66, 0.29, 31.15], [0.45, 6.18, 31.16], [4.73, 1.87, 29.38], [2.14, 4.87, 29.41], [2.15, 10.6, 29.42], [4.71, 7.58, 29.37], [4.49, 4.29, 29.31], [2.18, 2.23, 29.36], [2.1, 7.94, 29.35], [4.59, 10.03, 29.31], [3.56, 0.57, 27.75], [3.51, 6.24, 27.78], [0.75, 5.84, 27.27], [0.79, 0.13, 27.29], [4.73, 10.37, 27.14], [1.79, 7.64, 27.33], [4.71, 4.66, 27.14], [1.82, 1.95, 27.34], [2.77, 9.65, 26.14], [0.04, 2.87, 27.45], [2.76, 3.94, 26.14], [5.7, 8.53, 27.43]], "relaxed_positions_A": [[1.28, 3.2, 6.89], [5.66, 3.94, 7.52], [4.09, 4.57, 7.44], [2.75, 3.1, 8.06], [5.61, 1.12, 9.13], [0.09, 4.37, 9.26], [4.18, 11.31, 9.17], [1.35, 0.05, 9.5], [2.71, 4.44, 9.51], [2.79, 1.27, 9.24], [0.01, 2.7, 10.3], [1.56, 0.08, 11.3], [4.09, 0.01, 11.18], [2.87, 1.45, 11.32], [2.83, 4.28, 11.35], [4.12, 2.85, 11.43], [1.57, 2.84, 11.45], [5.64, 11.4, 12.35], [2.85, 4.12, 13.24], [2.85, 1.58, 13.24], [1.43, 2.85, 13.35], [4.28, 2.85, 13.35], [0.0, 1.58, 13.46], [5.7, 4.12, 13.46], [2.85, 0.0, 14.36], [4.43, 2.85, 15.25], [1.27, 2.85, 15.25], [0.0, 4.28, 15.36], [0.0, 1.43, 15.36], [1.27, 0.0, 15.47], [4.43, 0.0, 15.47], [2.85, 2.85, 16.37], [5.7, 1.27, 17.27], [5.7, 4.43, 17.27], [4.28, 0.0, 17.38], [1.43, 0.0, 17.38], [2.85, 4.43, 17.49], [2.85, 1.27, 17.49], [5.7, 2.85, 18.39], [1.58, 0.0, 19.29], [4.12, 0.0, 19.29], [2.85, 1.43, 19.39], [2.85, 4.28, 19.39], [4.12, 2.85, 19.5], [1.58, 2.85, 19.5], [5.7, 11.35, 20.4], [2.85, 4.12, 21.32], [2.86, 1.57, 21.3], [1.44, 2.86, 21.41], [4.28, 2.85, 21.4], [0.03, 1.57, 21.44], [0.0, 4.09, 21.54], [2.87, 0.0, 22.46], [4.44, 2.78, 23.35], [1.26, 2.77, 23.34], [5.63, 4.26, 23.5], [0.02, 1.33, 23.25], [1.3, 11.31, 23.63], [4.51, 0.03, 23.42], [2.86, 2.7, 24.48], [-0.0, 4.38, 25.35], [1.57, 11.0, 25.58], [2.31, 1.21, 25.55], [1.28, 8.9, 6.89], [5.66, 9.64, 7.52], [4.09, 10.27, 7.44], [2.75, 8.8, 8.06], [5.61, 6.82, 9.13], [0.09, 10.07, 9.26], [4.18, 5.61, 9.17], [1.35, 5.75, 9.5], [2.71, 10.14, 9.51], [2.79, 6.97, 9.24], [0.01, 8.4, 10.3], [1.56, 5.78, 11.3], [4.09, 5.71, 11.18], [2.87, 7.15, 11.32], [2.83, 9.98, 11.35], [4.12, 8.55, 11.43], [1.57, 8.54, 11.45], [5.64, 5.7, 12.35], [2.85, 9.82, 13.24], [2.85, 7.28, 13.24], [1.43, 8.55, 13.35], [4.28, 8.55, 13.35], [0.0, 7.28, 13.46], [5.7, 9.82, 13.46], [2.85, 5.7, 14.36], [4.43, 8.55, 15.25], [1.27, 8.55, 15.25], [0.0, 9.98, 15.36], [0.0, 7.13, 15.36], [1.27, 5.7, 15.47], [4.43, 5.7, 15.47], [2.85, 8.55, 16.37], [5.7, 6.97, 17.27], [5.7, 10.13, 17.27], [4.28, 5.7, 17.38], [1.43, 5.7, 17.38], [2.85, 10.13, 17.49], [2.85, 6.97, 17.49], [5.7, 8.55, 18.39], [1.58, 5.7, 19.29], [4.12, 5.7, 19.29], [2.85, 7.13, 19.39], [2.85, 9.98, 19.39], [4.12, 8.55, 19.5], [1.58, 8.55, 19.5], [5.7, 5.65, 20.4], [2.86, 9.82, 21.32], [2.86, 7.28, 21.31], [1.44, 8.56, 21.42], [4.28, 8.55, 21.41], [0.03, 7.28, 21.45], [0.01, 9.79, 21.54], [2.87, 5.7, 22.46], [4.44, 8.49, 23.36], [1.26, 8.47, 23.34], [5.64, 9.97, 23.5], [0.02, 7.03, 23.25], [1.29, 5.61, 23.63], [4.51, 5.73, 23.42], [2.87, 8.4, 24.49], [0.02, 10.1, 25.36], [1.55, 5.29, 25.57], [2.32, 6.9, 25.55], [4.5, 1.63, 50.36], [2.55, 4.77, 50.72], [1.65, 10.6, 50.37], [5.4, 7.46, 50.71], [4.64, 5.43, 50.19], [2.15, 1.38, 50.35], [1.79, 6.8, 50.19], [5.01, 10.85, 50.35], [3.0, 3.65, 48.76], [0.15, 8.58, 48.76], [3.03, 9.24, 48.5], [0.18, 2.98, 48.49], [1.95, 7.52, 48.22], [4.75, 10.33, 48.34], [1.9, 1.9, 48.34], [4.8, 4.71, 48.22], [3.37, 6.2, 47.67], [3.81, 0.81, 48.23], [0.96, 0.01, 48.23], [0.52, 6.02, 47.68], [4.7, 1.79, 46.19], [2.09, 4.71, 46.17], [1.85, 10.44, 46.19], [4.94, 7.53, 46.17], [4.53, 4.22, 46.15], [2.21, 2.07, 46.24], [1.68, 8.01, 46.15], [5.06, 10.16, 46.24], [3.62, 0.59, 44.36], [3.16, 5.94, 44.36], [0.32, 6.28, 44.36], [0.77, 0.23, 44.36], [4.81, 10.4, 44.07], [1.97, 7.54, 44.07], [4.82, 4.7, 44.07], [1.95, 1.83, 44.07], [3.38, 8.97, 43.92], [0.52, 3.25, 43.91], [3.38, 3.27, 43.63], [0.53, 8.96, 43.62], [4.63, 1.89, 41.98], [2.14, 4.65, 41.98], [1.78, 10.35, 41.98], [4.99, 7.58, 41.97], [4.72, 5.05, 41.98], [2.05, 1.47, 41.98], [1.87, 7.18, 41.98], [4.91, 10.76, 41.98], [3.38, 3.27, 40.33], [0.54, 8.96, 40.33], [3.39, 8.96, 40.05], [0.53, 3.26, 40.04], [1.97, 7.54, 39.88], [4.81, 10.4, 39.88], [1.96, 1.83, 39.88], [4.82, 4.69, 39.88], [3.16, 5.94, 39.59], [3.62, 0.59, 39.6], [0.77, 0.23, 39.6], [0.31, 6.29, 39.6], [4.67, 1.82, 37.77], [2.1, 4.71, 37.77], [1.82, 10.41, 37.77], [4.96, 7.52, 37.77], [4.53, 4.33, 37.77], [2.24, 2.2, 37.77], [1.68, 7.9, 37.77], [5.09, 10.03, 37.77], [3.62, 0.59, 35.94], [3.16, 5.94, 35.95], [0.32, 6.28, 35.95], [0.77, 0.23, 35.94], [4.81, 10.4, 35.66], [1.97, 7.54, 35.66], [4.82, 4.7, 35.66], [1.95, 1.83, 35.66], [3.38, 8.97, 35.5], [0.52, 3.25, 35.49], [3.38, 3.27, 35.21], [0.53, 8.96, 35.21], [4.63, 1.89, 33.56], [2.14, 4.65, 33.56], [1.78, 10.35, 33.56], [4.99, 7.58, 33.56], [4.72, 5.05, 33.56], [2.05, 1.47, 33.56], [1.87, 7.18, 33.56], [4.91, 10.76, 33.56], [3.38, 3.27, 31.92], [0.54, 8.96, 31.92], [3.43, 8.93, 31.76], [0.5, 3.25, 31.71], [1.97, 7.56, 31.5], [4.81, 10.39, 31.46], [1.93, 1.86, 31.51], [4.83, 4.71, 31.45], [3.2, 5.96, 31.22], [3.39, 0.41, 31.21], [0.66, 0.3, 31.14], [0.44, 6.2, 31.17], [4.73, 1.85, 29.39], [2.13, 4.88, 29.41], [2.14, 10.61, 29.42], [4.7, 7.57, 29.38], [4.5, 4.3, 29.32], [2.19, 2.24, 29.36], [2.1, 7.94, 29.36], [4.6, 10.04, 29.31], [3.54, 0.56, 27.76], [3.49, 6.24, 27.78], [0.73, 5.85, 27.27], [0.77, 0.14, 27.3], [4.73, 10.37, 27.16], [1.79, 7.66, 27.33], [4.71, 4.66, 27.15], [1.82, 1.96, 27.34], [2.76, 9.65, 26.16], [0.03, 2.86, 27.46], [2.75, 3.94, 26.16], [5.68, 8.52, 27.43]], "largest_force_eV_per_A": 0.038}, "notes_on_the_results": {"warnings": ["MgAl₂O₄'s bare levels, and so the dipole, are those of its partly filled plane, and may be far from a real surface's. So may the line-up, where the crystals hardly bond.", "In the slab of PbZrO₃, the elements' potentials have shifted from the bulk's by amounts that differ by 0.35 eV, and their mean places its edges.", "The joined cell has rearranged, moving an atom of O in PbZrO₃ by 1.3 Å, and another search could end elsewhere.", "Alone, the slab of MgAl₂O₄ has rearranged, moving an atom of O by 2.8 Å. Its bare levels are that slab's, and the work is measured against it.", "The method joins the film to the table's slab again only where under 0.5 J/m² of work is left, so this joined cell is the search's own, and may not be the lowest. A lower one would have a higher work, and could have another line-up and dipole.", "The comparison with measurements had each search's own bare slabs and joined cell, so it doesn't test a work that is found this way.", "The comparison with measurements had no search of the whole zone, and took every spin–orbit shift from r²SCAN, so it doesn't test how the edges of PbZrO₃ are found here.", "Another pair of endings ties with the first, in this ranking or in the potential's alone, so its values could have come first."], "why_null": "Values of valence_offset_eV, conduction_offset_eV, work_of_separation_J_per_m2, interface_dipole_eV, alignment and other_endings that aren't known to be sound are left out."}, "run_times": ["structure search with the learned potential PET-MAD and D3 (246 atoms): 918 s on 16 vCPUs (AMD EPYC).", "r²SCAN+rVV10 potentials and edges of a bulk crystal in our DFT code, 2 runs (14 to 40 atoms): 4 to 16 s each on 16 vCPUs (AMD EPYC, Intel Xeon).", "HSE06 band edges of a bulk crystal in our DFT code (14 atoms): 11 s on 16 vCPUs (Intel Xeon).", "HSE06 band edges of a bulk crystal in our DFT code (40 atoms): 50 s on 60 vCPUs (AMD EPYC).", "r²SCAN+rVV10 relaxation of a slab in our DFT code, 7 runs (120 to 246 atoms): 93 to 869 s each on 16 vCPUs (AMD EPYC, Intel Xeon).", "r²SCAN+rVV10 single point of a slab in our DFT code, 7 runs (120 to 246 atoms): 55 to 387 s each on 16 vCPUs (AMD EPYC, Intel Xeon).", "r²SCAN+rVV10 single point of the table's slab in our DFT code (126 atoms): 47 s on 16 vCPUs (Intel Xeon).", "HSE06 band edges of MgAl₂O₄, at listed points and over the zone, in our DFT code (14 atoms): 17 s on 16 vCPUs (AMD EPYC).", "HSE06 band edges of PbZrO₃, at listed points and over the zone, in our DFT code (40 atoms): 43 s on 16 vCPUs (AMD EPYC).", "HSE06 band edges of PbZrO₃ over the zone, without and with spin–orbit coupling, each started from r²SCAN, in our DFT code (40 atoms): 4,002 s on 16 vCPUs (Intel Xeon)."]}